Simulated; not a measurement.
{"property": "ideal shear strength", "host": "V", "host_structure": "bcc", "load": "shear on (1 1 0) along [1 -1 1]", "series": ["Ideal strengths of bcc V", "The ideal strength of bcc crystals in shear on (1 1 0) along [1 -1 1]"], "definition": "The crystal's (1 1 0) planes, whose normal is z, are sheared evenly towards [1 -1 1], which is x, with its atoms and the other five stresses relaxed. The ideal strength is the first peak of the true stress against the engineering strain, along a path that keeps the cell's periodicity and the symmetry that the load leaves. It is an upper bound for a crystal with no defects, and real ones usually fail far below it.", "method": "r²SCAN, PBEsol and RPBE each relaxed the crystal and followed its own path, in VASP 6.6.1 (a patched build), in a cell of 1 atom with 21,952 k-points and Methfessel–Paxton smearing of 0.16 eV. All values are from plane waves to 600 eV and the PAW dataset V_sv_GW. Stresses were corrected for the basis's Pulay stress. An optimiser of ours relaxed whatever the load's symmetry leaves free, until what was left should change the stress by about 1% or 0.02 GPa, though a point, even the peak, can be some 6% high where the crystal is about to give way. The highest point was then nudged, within that symmetry, and relaxed again more tightly. A fall of under 2% or 0.12 GPa isn't counted as a peak. The peak is the highest calculated point, so its strain can be off by half a step, and its stress can be about 2% low. The runs had no spin, and at the highest stress a start from parallel moments found no lower state. r²SCAN's path was tested near its highest stress, and further back if it was unstable there. The test took the phonons by finite displacements (Phonopy), at the 32 wavevectors of a supercell of 32 atoms with 216 k-points, and long waves in every direction from the elastic constants under that stress. It misses instabilities at other wavevectors, and any that has healed by that strain. Wavevectors are in the conventional cell's reciprocal vectors. There is no spin–orbit coupling, zero-point motion or temperature.", "known_errors": "On the cases calculated so far, the main method missed its check against published measurements, most of them taken from abstracts or at second hand: a crystal's lowest limit in shear differed from the stress at an indenter's first pop-in by 38% (1.9 GPa) at the median of 22 crystals, and was the higher in 12, and the order was right in 83% of the pairs whose measurements differ by over 30%. In a sample of cases, a finer k-mesh with less smearing moved most peaks by under 1%, but several metals' by up to 7%. Where a curve pauses, the mesh can also decide whether that pause counts as the first peak, and so change the value severalfold. Single points in a second code, our DFT code, on the same structures gave most peak stresses within 2%, and all over 1 GPa within 6%. A metal's first slope is less certain than its peak. ", "doubts": ["Some of these results are doubtful; see the notes after them."], "peak_stress_GPa": {"r2SCAN": 0.32, "PBEsol": 0.88, "RPBE": 1.21}, "agreement": "The methods span 0.89 GPa, or 111% of their mean size.", "strain_at_the_peak_percent": {"r2SCAN": 1.4, "PBEsol": 2.7, "RPBE": 3.9}, "how_the_path_ends": {"r2SCAN": "The stress falls steeply or the crystal gives way between the peak and a strain of 1.92%.", "PBEsol": "The stress falls steeply or the crystal gives way between the peak and a strain of 3.0%.", "RPBE": "The stress falls steeply or the crystal gives way between the peak and a strain of 4.4%. It then rises again, to at least 1.63 GPa at a strain of 7.0%."}, "earlier_instability": "In r²SCAN no tested phonon or long wave is clearly unstable at a strain of 1.4%, where the stress is 100% of its highest.", "peak_stress_over_modulus_under_this_load_r2SCAN": 0.012, "unstrained_crystal": {"space_group": "Im-3m (229)", "conventional_cell_to_which_the_indices_refer": {"r2SCAN": {"a_ang": 2.982}, "PBEsol": {"a_ang": 2.959}, "RPBE": {"a_ang": 3.02}}, "modulus_under_this_load_from_the_elastic_constants_r2SCAN_GPa": 27.6, "structure_r2SCAN": {"cell_ang": [[-0.861, -2.435, 0.0], [2.583, 0.0, 0.0], [-0.861, 1.218, 2.109]], "atoms_ang": ["V 0.000 0.000 0.000"]}}, "path_r2SCAN": {"columns": ["strain_percent", "stress_GPa", "energy_meV_per_atom", "volume_change_percent", "strain_along_z_percent", "the_V–V_bond_that_stretches_most_ang"], "rows": ["0.0 | 0.0 | 0.0 | 0.0 | 0.0 | 2.583", "0.7 | 0.19 | 0.1 | 0.0 | 0.0 | 2.592", "1.4 | 0.32 | 0.3 | 0.0 | -0.3 | 2.6", "1.92 | 0.25 | 0.4 | 0.0 | -0.8 | 2.604"]}, "tests_of_stability_r2SCAN": {"columns": ["strain_percent", "lowest_phonon", "stiffness_of_the_softest_long_wave_GPa"], "rows": ["1.4 | 1.76 THz at q = (0.25, 0.25, -0.25) | 6.5"]}, "path_PBEsol_strain_percent_and_stress_GPa": "0.0 0.0; 0.7 0.29; 1.4 0.56; 1.92 0.75; 2.4 0.87; 2.7 0.88; 3.0 0.82", "path_RPBE_strain_percent_and_stress_GPa": "0.0 0.0; 1.4 0.55; 2.4 0.92; 3.0 1.08; 3.5 1.19; 3.9 1.21; 4.4 1.06", "at_the_highest_stress_r2SCAN": {"space_group": "P-1 (2)", "stresses_xx_yy_zz_yz_xz_xy_GPa_tension_positive": [0.0, 0.01, 0.0, 0.0, 0.32, 0.0], "bonds_in_the_cell_with_their_lengths_unstrained_and_here_ang": ["1 V–V: 2.58 to 2.60", "2 V–V: 2.58 to 2.59", "1 V–V: 2.98 to 2.99", "2 V–V: 2.98 to 2.98", "1 V–V: 2.58 to 2.56"], "structure": {"cell_ang": [[-0.871, -2.439, 0.0], [2.586, 0.0, 0.0], [-0.828, 1.193, 2.102]], "atoms_ang": ["V 0.000 0.000 0.000"]}}, "notes_on_the_results": {"doubts": ["The peak in r²SCAN, PBEsol and RPBE is under 1.5 GPa. The k-mesh can move a metal's stress by a few tenths of a GPa, so it is rough, and may be a ripple that hides a later peak.", "The functionals peak at very different strains, so they may not fail in the same way."]}, "run_times": ["r²SCAN relaxation of the crystal, in VASP (1 atoms): 235 s on 16 vCPUs (AMD EPYC).", "r²SCAN relaxations along the path, in VASP, 5 runs (1 atoms): 1,264 to 3,076 s each on 16 vCPUs (AMD EPYC, Intel Xeon).", "r²SCAN single point at the peak, and a trial of moments, in VASP (1 atoms): 2,979 s on 16 vCPUs (Intel Xeon).", "r²SCAN phonons and stiffness of the unstrained crystal, in VASP (32 atoms): 3,029 s on 32 vCPUs (AMD EPYC).", "r²SCAN phonons and stiffness of the strained crystal, in VASP (32 atoms): 17,935 s on 32 vCPUs (AMD EPYC).", "PBEsol relaxation of the crystal, in VASP (1 atoms): 21 s on 16 vCPUs (Intel Xeon).", "PBEsol relaxations along the path, in VASP, 3 runs (1 atoms): 906 to 1,886 s each on 16 vCPUs (AMD EPYC).", "RPBE relaxation of the crystal, in VASP (1 atoms): 32 s on 16 vCPUs (AMD EPYC).", "RPBE relaxations along the path, in VASP, 3 runs (1 atoms): 739 to 1,481 s each on 16 vCPUs (AMD EPYC)."]}